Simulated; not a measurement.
{"material": "Immm LiC(112) on Pnma InSbS₃(001)", "family": "junctions of semiconductors and insulators", "design": {"substrate": "InSbS3", "film": "LiC", "fit": 1}, "method": "One abrupt interface between two stoichiometric slabs in vacuum, at 0 K, with the film strained to the substrate. Indices are on the axes of each space group's standard setting. Each crystal was relaxed beforehand in r²SCAN+rVV10 in VASP. The learned potential PET-MAD ranked its faces and endings, and with D3 chose the arrangement, and but for magnetic metals and some other magnets set the film's thinning and inner displacements and each slab's far face, which DFT holds as they are. r²SCAN+rVV10 in our DFT code (PAW, 480 eV, dipole correction) relaxed up to 6 Å on each side of the interface, and the same atoms of each slab alone, for up to three pairs of endings. The values are those of the pair with the highest work of separation less the cost of its two cuts, which is the potential's less what the bare slabs gain in DFT. Band edges are those of the unstrained bulk crystals in HSE06, plus any spin–orbit shift from r²SCAN in VASP, lined up by the atoms' potentials in each slab's middle, and followed to the interface along any field there.", "check_against_measurements": {"summary": "The valence offsets were compared with published measurements on 103 pairs, whatever face was measured, and the conduction offsets on 40, many of them derived from measured gaps. They were 0.91 and 0.93 eV off (root mean square). Half of the valence offsets were within 0.38 eV, but 19 missed by over 1 eV, and the worst by 3.9 eV. Sorted afterwards, those with a face that is said to be made neutral by a partly filled plane, or with a warning of a field, did no better than predicting no change, and those with a gap of over 6 eV were about 1.2 eV off. The work and the dipole are unchecked. About a fifth of the library was added after this comparison: most of its magnets, ordered alloys and semimetals, every crystal of over 24 atoms, and those with Pr, Nd or a noble gas.", "properties": {"valence offset": {"bar": "missed, with a mean error in a change of 0.92 eV, against a bar of 0.35 and 1.76 for predicting no change", "least_change_taken_as_resolved": "0.95 eV"}, "conduction offset": {"bar": "missed, with a mean error in a change of 0.70 eV, against a bar of 0.35 and 1.42 for predicting no change", "least_change_taken_as_resolved": "0.95 eV"}}}, "known_limit": "Our DFT code often warns that a k-mesh, which is shifted off Γ, lacks the crystal's symmetry. For 107 bulk crystals with that warning, the HSE06 gaps were within 0.1 eV of VASP's. Its effect on the slabs is untested.", "warnings": ["Nothing tests how far the two crystals would react in time, or whether this interface could be grown. Other faces, endings or oxygen contents can give very different values."], "substrate": {"formula": "InSbS3", "space_group": "Pnma", "lattice_lengths_A": [9.315, 3.827, 13.332], "face": "(001)", "cells_in_the_ending": 1, "outer_planes_before_relaxing": "S, Sb at 0.8 Å, S at 1.2 Å, In at 2.2 Å", "on_the_relaxed_bare_face": "each element's outermost atom lies at a depth of 0.0 Å for S, 0.9 Å for Sb and 2.0 Å for In", "hse06_gap_eV": 2.15, "r2scan_rvv10_gap_without_spin_orbit_coupling_eV": 1.7, "spin_orbit_coupling_included": true, "bare_ionisation_energy_eV": 6.54, "bare_electron_affinity_eV": 4.39}, "film": {"formula": "LiC", "space_group": "Immm", "lattice_lengths_A": [3.582, 4.812, 5.329], "face": "(112)", "cells_in_the_ending": 1, "outer_planes_before_relaxing": "Li₂C, C at 0.5 Å, Li₂C at 2.1 Å, C at 2.5 Å", "on_the_relaxed_bare_face": "each element's outermost atom lies at a depth of 0.0 Å for C and 0.1 Å for Li", "note": "The lattice lengths are the unstrained crystal's, and the bare levels the strained film's.", "hse06_gap_eV": 4.64, "r2scan_rvv10_gap_without_spin_orbit_coupling_eV": 3.68, "spin_orbit_coupling_included": false, "bare_ionisation_energy_eV": 6.97, "bare_electron_affinity_eV": 2.33}, "fit": "3 cells of LiC(112) on 2 of InSbS₃(001), with [1-31] along [010], in 71.3 Å² and 180 atoms; the film is strained by +4.5% and −3.2% in the plane and +0.8% along its normal", "values": {"valence_offset_eV": -0.94, "conduction_offset_eV": 1.56, "work_of_separation_J_per_m2": 0.24, "shortest_distance_across_A": 2.44, "interface_dipole_eV": -0.51, "alignment": "straddling (type I), with the lower conduction edge in InSbS₃ and the higher valence edge in InSbS₃"}, "standard_errors": {}, "definitions": {"valence_offset_eV": "The film's valence edge less the substrate's.", "conduction_offset_eV": "The film's conduction edge less the substrate's.", "work_of_separation_J_per_m2": "The energy to part the interface into two relaxed slabs, with the film still strained.", "shortest_distance_across_A": "The shortest distance between an atom of the substrate and one of the film.", "interface_dipole_eV": "How far joining raises the film's levels against the substrate's, from where a common vacuum level puts them."}, "search": ["the learned potential PET-MAD, with D3's dispersion, relaxed 32 placings, and has a work of separation of 0.30 J/m² for this one", "InSbS₃ ends, before relaxing and in one cell of its face, in S, Sb at 0.8 Å, S at 1.2 Å, In at 2.2 Å", "LiC ends, before relaxing and in one cell of its face, in Li₂C, C at 0.5 Å, Li₂C at 2.1 Å, C at 2.5 Å"], "other_endings": [], "bonding": "shortest distance across 2.44 Å (Li–S, the film's atom first); contacts within 1.17 times their covalent radii and 0.7 Å of both atoms' shortest: Li–S 2.8 per nm² at 2.44–2.58 Å, C–Sb 1.4 per nm² at 2.49 Å", "structure": {"cell_A": [[7.654, 0.0, 0.0], [0.0, 9.315, 0.0], [0.0, 0.0, 53.76]], "symbols": "S Sb S In S S In S Sb S S Sb S In S S In S Sb S S Sb S In S S In S Sb S S Sb S In S S In S Sb S S Sb S In S S In S Sb S S Sb S In S S In S Sb S C Li Li C C Li Li C C Li Li C C Li Li C C Li Li C C Li Li C C Li Li C C Li Li C C Li Li C C Li Li C C Li Li C C Li Li C C Li Li C C Li Li C C Li Li C C Li Li C C Li Li C C Li Li C C Li Li C C Li Li C C Li Li C C Li Li C C Li Li C C Li Li C C Li Li C C Li Li C C Li Li C C Li Li C C Li Li C C Li Li C", "substrate_atoms": 60, "positions_from_the_learned_potential_A": [[2.87, 7.65, 7.41], [0.96, 9.11, 8.34], [0.96, 4.52, 8.53], [2.87, 5.96, 9.42], [2.87, 1.45, 9.97], [0.96, 7.77, 10.4], [0.96, 3.29, 10.75], [2.88, 4.71, 11.69], [2.87, 0.22, 12.16], [0.96, 1.77, 12.9], [0.96, 6.43, 14.06], [2.87, 4.9, 14.84], [2.87, 0.03, 15.25], [0.96, 7.91, 16.21], [0.96, 3.18, 16.59], [2.87, 6.14, 17.03], [2.87, 1.4, 17.41], [0.96, 9.28, 18.37], [0.96, 4.42, 18.78], [2.87, 2.89, 19.57], [2.87, 7.54, 20.72], [0.96, 9.09, 21.43], [0.92, 4.61, 21.92], [2.84, 6.01, 22.83], [2.88, 1.54, 23.33], [0.95, 7.84, 23.63], [1.0, 3.32, 24.11], [2.87, 4.84, 25.08], [2.77, 0.27, 25.63], [0.83, 1.8, 26.12], [6.7, 7.65, 7.41], [4.79, 9.11, 8.34], [4.79, 4.52, 8.53], [6.7, 5.96, 9.42], [6.7, 1.45, 9.97], [4.79, 7.77, 10.4], [4.79, 3.29, 10.75], [6.7, 4.71, 11.69], [6.7, 0.22, 12.16], [4.78, 1.77, 12.9], [4.78, 6.43, 14.06], [6.7, 4.9, 14.84], [6.7, 0.03, 15.25], [4.78, 7.91, 16.21], [4.78, 3.18, 16.59], [6.7, 6.14, 17.03], [6.7, 1.4, 17.41], [4.78, 9.28, 18.37], [4.78, 4.42, 18.78], [6.7, 2.89, 19.57], [6.7, 7.54, 20.72], [4.8, 9.12, 21.44], [4.78, 4.63, 21.93], [6.69, 6.04, 22.89], [6.68, 1.5, 23.09], [4.81, 7.88, 23.67], [4.71, 3.31, 24.14], [6.67, 4.69, 25.07], [6.62, 0.02, 25.03], [4.88, 1.55, 26.14], [0.93, 1.22, 46.35], [6.69, 0.33, 46.23], [1.45, 8.41, 46.06], [2.11, 1.25, 45.95], [5.31, 1.22, 44.63], [3.28, 0.39, 44.32], [0.71, 1.84, 44.18], [6.31, 1.05, 43.92], [1.91, 1.02, 42.53], [7.54, 0.24, 42.3], [5.04, 1.76, 42.2], [0.48, 7.18, 41.98], [6.23, 0.87, 40.56], [4.23, 0.16, 40.33], [1.68, 1.68, 40.23], [7.34, 0.96, 40.0], [2.84, 0.78, 38.59], [0.84, 0.07, 38.36], [5.95, 1.59, 38.26], [1.4, 7.08, 38.03], [7.1, 0.69, 36.62], [5.1, 9.3, 36.39], [0.0, 7.71, 36.29], [0.56, 0.78, 36.06], [1.15, 6.81, 34.65], [1.7, 9.21, 34.42], [6.82, 1.41, 34.32], [4.82, 0.69, 34.09], [0.37, 0.62, 32.68], [6.01, 9.13, 32.44], [0.92, 7.51, 32.33], [1.49, 0.52, 32.14], [4.73, 0.49, 30.7], [2.71, 8.95, 30.54], [0.19, 1.2, 30.33], [5.8, 0.45, 30.06], [1.45, 0.21, 28.84], [7.08, 8.77, 28.64], [1.78, 7.31, 28.47], [2.5, 0.18, 28.17], [3.48, 4.33, 46.35], [1.59, 3.44, 46.23], [4.01, 2.2, 46.06], [4.66, 4.35, 45.95], [0.21, 4.32, 44.63], [5.83, 3.49, 44.32], [3.26, 4.95, 44.18], [1.21, 4.15, 43.92], [4.46, 4.13, 42.53], [2.44, 3.35, 42.3], [7.6, 4.87, 42.2], [3.03, 0.97, 41.98], [1.13, 3.98, 40.56], [6.78, 3.27, 40.33], [4.24, 4.78, 40.23], [2.24, 4.06, 40.0], [5.39, 3.89, 38.59], [3.39, 3.18, 38.36], [0.84, 4.69, 38.26], [3.95, 0.87, 38.03], [1.99, 3.8, 36.62], [7.65, 3.09, 36.39], [2.55, 1.5, 36.29], [3.11, 3.88, 36.06], [3.7, 0.6, 34.65], [4.26, 3.0, 34.42], [1.71, 4.52, 34.32], [7.37, 3.79, 34.09], [2.92, 3.68, 32.65], [0.88, 2.92, 32.47], [3.5, 1.33, 32.32], [4.06, 3.65, 32.15], [7.38, 3.69, 30.77], [5.31, 2.9, 30.45], [2.52, 4.24, 30.35], [0.47, 3.38, 29.82], [3.71, 3.41, 28.82], [1.8, 2.51, 28.38], [4.34, 1.33, 28.51], [4.87, 3.66, 28.45], [6.03, 7.43, 46.35], [4.14, 6.54, 46.23], [6.56, 5.3, 46.06], [7.22, 7.46, 45.95], [2.76, 7.43, 44.63], [0.73, 6.6, 44.32], [5.81, 8.05, 44.18], [3.76, 7.26, 43.92], [7.01, 7.23, 42.53], [4.99, 6.45, 42.3], [2.49, 7.97, 42.2], [5.58, 4.07, 41.98], [3.68, 7.08, 40.56], [1.68, 6.37, 40.33], [6.79, 7.89, 40.23], [4.79, 7.17, 40.0], [0.28, 6.99, 38.59], [5.94, 6.28, 38.36], [3.39, 7.8, 38.26], [6.5, 3.97, 38.03], [4.55, 6.9, 36.62], [2.55, 6.19, 36.39], [5.1, 4.6, 36.29], [5.66, 6.99, 36.06], [6.26, 3.71, 34.65], [6.81, 6.1, 34.42], [4.26, 7.62, 34.32], [2.27, 6.9, 34.09], [5.44, 6.82, 32.68], [3.45, 6.0, 32.44], [6.09, 4.46, 32.35], [6.56, 6.79, 32.11], [2.11, 6.65, 30.73], [0.04, 5.91, 30.41], [5.19, 7.44, 30.31], [3.17, 6.6, 30.08], [6.3, 6.67, 28.65], [4.43, 5.69, 28.56], [6.77, 4.47, 27.92], [7.5, 6.67, 28.28]], "relaxed_positions_A": [[2.87, 7.65, 7.41], [0.96, 9.11, 8.34], [0.96, 4.52, 8.53], [2.87, 5.96, 9.42], [2.87, 1.45, 9.97], [0.96, 7.77, 10.4], [0.96, 3.29, 10.75], [2.88, 4.71, 11.69], [2.87, 0.22, 12.16], [0.96, 1.77, 12.9], [0.96, 6.43, 14.06], [2.87, 4.9, 14.84], [2.87, 0.03, 15.25], [0.96, 7.91, 16.21], [0.96, 3.18, 16.59], [2.87, 6.14, 17.03], [2.87, 1.4, 17.41], [0.96, 9.28, 18.37], [0.96, 4.42, 18.78], [2.87, 2.89, 19.57], [2.87, 7.54, 20.72], [0.95, 9.08, 21.46], [0.92, 4.6, 21.9], [2.84, 6.0, 22.83], [2.89, 1.54, 23.35], [0.95, 7.81, 23.64], [1.0, 3.31, 24.11], [2.86, 4.84, 25.08], [2.76, 0.27, 25.7], [0.86, 1.84, 26.16], [6.7, 7.65, 7.41], [4.79, 9.11, 8.34], [4.79, 4.52, 8.53], [6.7, 5.96, 9.42], [6.7, 1.45, 9.97], [4.79, 7.77, 10.4], [4.79, 3.29, 10.75], [6.7, 4.71, 11.69], [6.7, 0.22, 12.16], [4.78, 1.77, 12.9], [4.78, 6.43, 14.06], [6.7, 4.9, 14.84], [6.7, 0.03, 15.25], [4.78, 7.91, 16.21], [4.78, 3.18, 16.59], [6.7, 6.14, 17.03], [6.7, 1.4, 17.41], [4.78, 9.28, 18.37], [4.78, 4.42, 18.78], [6.7, 2.89, 19.57], [6.7, 7.54, 20.72], [4.79, 9.11, 21.47], [4.78, 4.62, 21.93], [6.68, 6.03, 22.89], [6.67, 1.49, 23.15], [4.82, 7.87, 23.68], [4.71, 3.3, 24.16], [6.67, 4.69, 25.07], [6.62, 0.02, 25.09], [4.87, 1.54, 26.2], [0.93, 1.21, 46.39], [6.69, 0.32, 46.26], [1.45, 8.4, 46.09], [2.11, 1.24, 45.99], [5.3, 1.21, 44.67], [3.28, 0.38, 44.36], [0.7, 1.83, 44.22], [6.31, 1.04, 43.96], [1.91, 1.01, 42.56], [7.54, 0.23, 42.34], [5.04, 1.75, 42.24], [0.48, 7.17, 42.01], [6.22, 0.86, 40.6], [4.23, 0.15, 40.36], [1.68, 1.67, 40.27], [7.34, 0.95, 40.03], [2.83, 0.77, 38.63], [0.83, 0.06, 38.39], [5.94, 1.58, 38.3], [1.39, 7.07, 38.06], [7.09, 0.68, 36.66], [5.09, 9.29, 36.43], [-0.0, 7.7, 36.33], [0.55, 0.77, 36.1], [1.15, 6.8, 34.69], [1.7, 9.2, 34.46], [6.81, 1.4, 34.36], [4.81, 0.68, 34.13], [0.36, 0.61, 32.71], [6.01, 9.13, 32.49], [0.9, 7.49, 32.37], [1.49, 0.53, 32.18], [4.71, 0.5, 30.72], [2.7, 8.95, 30.61], [0.18, 1.21, 30.41], [5.79, 0.43, 30.11], [1.44, 0.24, 28.89], [7.09, 8.78, 28.72], [1.79, 7.29, 28.5], [2.47, 0.22, 28.17], [3.48, 4.32, 46.39], [1.59, 3.43, 46.26], [4.0, 2.19, 46.09], [4.66, 4.34, 45.99], [0.2, 4.31, 44.67], [5.83, 3.48, 44.36], [3.25, 4.94, 44.22], [1.21, 4.14, 43.96], [4.46, 4.12, 42.56], [2.44, 3.33, 42.34], [7.59, 4.86, 42.24], [3.03, 0.96, 42.01], [1.12, 3.97, 40.6], [6.78, 3.26, 40.36], [4.23, 4.77, 40.27], [2.23, 4.05, 40.03], [5.38, 3.88, 38.63], [3.38, 3.17, 38.39], [0.84, 4.68, 38.3], [3.94, 0.86, 38.06], [1.99, 3.79, 36.66], [7.65, 3.08, 36.43], [2.55, 1.49, 36.33], [3.1, 3.87, 36.1], [3.7, 0.59, 34.69], [4.25, 2.99, 34.46], [1.71, 4.5, 34.36], [7.37, 3.78, 34.13], [2.91, 3.68, 32.68], [0.88, 2.91, 32.52], [3.5, 1.34, 32.36], [4.05, 3.65, 32.18], [7.34, 3.69, 30.8], [5.28, 2.92, 30.5], [2.52, 4.25, 30.42], [0.46, 3.42, 29.86], [3.71, 3.45, 28.83], [1.8, 2.57, 28.45], [4.34, 1.34, 28.58], [4.88, 3.67, 28.45], [6.03, 7.42, 46.39], [4.14, 6.53, 46.26], [6.55, 5.29, 46.09], [7.21, 7.45, 45.99], [2.75, 7.42, 44.67], [0.73, 6.58, 44.36], [5.81, 8.04, 44.22], [3.76, 7.25, 43.96], [7.01, 7.22, 42.56], [4.99, 6.44, 42.34], [2.49, 7.96, 42.24], [5.58, 4.06, 42.01], [3.67, 7.07, 40.6], [1.67, 6.36, 40.36], [6.78, 7.88, 40.27], [4.79, 7.16, 40.03], [0.28, 6.98, 38.63], [5.94, 6.27, 38.39], [3.39, 7.79, 38.3], [6.5, 3.96, 38.06], [4.54, 6.89, 36.66], [2.54, 6.18, 36.43], [5.1, 4.59, 36.33], [5.65, 6.98, 36.1], [6.25, 3.7, 34.69], [6.8, 6.09, 34.46], [4.26, 7.61, 34.36], [2.26, 6.89, 34.13], [5.43, 6.82, 32.7], [3.45, 5.99, 32.49], [6.08, 4.45, 32.39], [6.55, 6.78, 32.14], [2.09, 6.66, 30.77], [0.03, 5.93, 30.46], [5.18, 7.44, 30.36], [3.16, 6.59, 30.12], [6.31, 6.66, 28.68], [4.43, 5.7, 28.64], [6.8, 4.44, 28.05], [7.5, 6.7, 28.31]], "largest_force_eV_per_A": 0.054}, "run_times": ["structure search with the learned potential PET-MAD and D3 (180 atoms): 449 s on 16 vCPUs (AMD EPYC).", "r²SCAN+rVV10 potentials and edges of a bulk crystal in our DFT code, 2 runs (4 to 20 atoms): 5 to 7 s each on 16 vCPUs (AMD EPYC, Intel Xeon).", "HSE06 band edges of a bulk crystal in our DFT code, 2 runs (4 to 20 atoms): 4 to 15 s each on 16 vCPUs (AMD EPYC).", "r²SCAN+rVV10 relaxation of a slab in our DFT code, 3 runs (60 to 180 atoms): 27 to 230 s each on 16 vCPUs (AMD EPYC).", "r²SCAN+rVV10 single point of a slab in our DFT code, 3 runs (60 to 180 atoms): 20 to 132 s each on 16 vCPUs (AMD EPYC, Intel Xeon)."]}